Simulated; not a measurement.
{"material": "amorphous Si₆₂Ta₂₀Mg₁₈ oxynitride with 36% N", "family": "silicate, aluminate and oxynitride glasses", "design": {"Al": 0, "Mg": 18, "Sr": 0, "La": 0, "Y": 0, "Sc": 0, "Ta": 20, "Ti": 0, "nitrogen": 36}, "nominal_atomic_percent": {"Si": 23.6, "Ta": 7.61, "Mg": 6.85, "O": 39.64, "N": 22.3}, "method": "One small cell of this glass, which a learned potential quenched from the melt. r²SCAN in the DFT code relaxed the atoms without spin, in a cell whose volume the potential had set, and HSE06 was run on the result. A gap lies between a cell's highest filled and lowest empty levels at Γ, so tail and defect states count. The formation energy is from the elements' crystals and O₂ and N₂ molecules, with no correction. The quench is many orders of magnitude faster than any real melt's, and the glass has no hydrogen or pores, so a deposited film may be denser or lighter. This composition may crystallise, unmix or lose nitrogen when it is really melted.", "check_against_measurements": "None of these values has been checked against measurements.", "atoms_in_the_cell": {"Mg": 6, "N": 18, "O": 32, "Si": 19, "Ta": 6}, "shows_crystalline_order": false, "formation_energy_ev_per_atom": -2.159, "r2scan_gap_ev": 2.79, "hse06_gap_ev": 3.653, "relaxation": {"converged": true, "steps": 12, "energy_change_ev": -0.404, "largest_force_left_ev_per_angstrom": 0.028}, "structure_from_the_learned_potential": {"cubic_cell_side_angstrom": 10.211, "positions_angstrom": {"Mg": [[4.445, 6.476, 2.994], [4.484, 3.151, 4.584], [1.041, 0.935, 7.665], [7.808, 2.511, 3.245], [1.81, 2.946, 5.602], [2.98, 1.321, 10.16]], "N": [[7.851, 5.881, 8.07], [5.492, 7.625, 8.351], [6.502, 6.155, 6.06], [5.383, 5.122, 10.146], [1.201, 0.014, 10.077], [9.241, 5.907, 5.539], [0.601, 4.7, 3.299], [0.994, 2.689, 0.863], [8.96, 4.478, 0.121], [7.963, 8.455, 6.968], [1.522, 0.264, 2.578], [2.85, 7.299, 9.771], [0.699, 7.574, 1.014], [8.087, 4.529, 3.111], [9.124, 1.46, 1.129], [10.157, 6.926, 8.583], [5.929, 0.089, 7.535], [5.142, 2.461, 9.047]], "O": [[4.432, 0.004, 3.242], [9.205, 6.954, 3.011], [9.9, 8.915, 5.081], [6.951, 0.463, 2.494], [2.618, 1.801, 8.33], [9.179, 2.298, 8.807], [4.177, 7.399, 4.982], [9.339, 1.449, 3.989], [6.924, 0.477, 10.092], [2.426, 9.116, 4.506], [1.599, 7.249, 6.068], [8.347, 1.001, 6.704], [4.63, 5.049, 4.382], [3.767, 2.914, 1.078], [4.412, 10.042, 9.408], [6.445, 3.261, 1.293], [5.983, 2.059, 4.146], [3.456, 8.944, 7.036], [6.179, 6.429, 2.192], [2.68, 3.007, 3.76], [6.591, 9.861, 4.996], [1.504, 0.994, 5.667], [8.68, 9.106, 1.4], [7.899, 3.597, 6.582], [3.245, 4.316, 8.78], [4.023, 5.846, 6.995], [3.192, 8.144, 2.203], [0.641, 9.187, 7.623], [8.321, 6.775, 0.482], [0.223, 2.791, 6.737], [2.798, 5.681, 1.862], [3.739, 3.068, 6.409]], "Si": [[5.922, 0.495, 3.771], [9.313, 7.619, 1.558], [2.892, 8.126, 5.732], [5.111, 3.468, 0.31], [7.924, 5.233, 6.447], [3.714, 2.94, 8.02], [9.36, 5.47, 3.788], [9.548, 2.878, 0.123], [5.744, 0.859, 9.051], [0.638, 0.954, 1.186], [6.891, 7.195, 7.458], [8.971, 5.911, 9.347], [7.888, 0.296, 1.176], [4.89, 6.0, 5.65], [7.274, 9.971, 6.507], [4.756, 9.119, 8.021], [2.947, 9.572, 3.02], [2.309, 7.11, 1.202], [8.938, 2.471, 7.175]], "Ta": [[1.907, 3.894, 2.303], [1.154, 8.384, 9.338], [9.898, 7.606, 6.565], [4.194, 6.042, 8.94], [0.447, 0.255, 4.368], [7.232, 5.1, 1.477]]}}, "structure_relaxed_by_dft": {"cubic_cell_side_angstrom": 10.211, "positions_angstrom": {"Mg": [[4.461, 6.461, 3.021], [4.475, 3.133, 4.595], [0.936, 0.854, 7.926], [7.855, 2.48, 3.146], [1.765, 2.928, 5.645], [2.907, 1.508, 10.207]], "N": [[8.123, 6.077, 7.925], [5.516, 7.596, 8.341], [6.483, 6.14, 6.111], [5.424, 5.12, 10.055], [1.257, 10.203, 10.142], [9.206, 5.881, 5.458], [0.576, 4.748, 3.165], [1.065, 2.625, 0.886], [9.004, 4.36, 10.152], [7.942, 8.516, 6.938], [1.466, 0.244, 2.691], [2.943, 7.312, 9.86], [0.744, 7.605, 1.036], [8.125, 4.514, 3.036], [9.142, 1.441, 1.083], [0.126, 6.868, 8.681], [5.894, 0.088, 7.49], [5.07, 2.455, 9.038]], "O": [[4.397, 0.042, 3.271], [9.17, 7.004, 2.98], [9.877, 8.834, 5.182], [6.913, 0.433, 2.397], [2.508, 1.874, 8.361], [9.543, 2.172, 8.661], [4.137, 7.379, 5.027], [9.272, 1.31, 3.966], [6.942, 0.55, 10.003], [2.421, 9.174, 4.641], [1.545, 7.2, 6.133], [8.327, 1.076, 6.668], [4.664, 5.033, 4.4], [3.8, 3.012, 1.11], [4.415, 10.043, 9.392], [6.465, 3.284, 1.259], [5.993, 2.088, 4.046], [3.401, 8.855, 7.151], [6.169, 6.375, 2.169], [2.629, 2.996, 3.799], [6.606, 9.908, 4.941], [1.264, 1.009, 5.879], [8.648, 9.077, 1.272], [7.757, 3.631, 6.765], [3.211, 4.337, 8.77], [3.993, 5.821, 7.0], [3.183, 8.146, 2.32], [0.582, 9.126, 7.708], [8.411, 6.682, 0.462], [0.043, 3.175, 6.426], [2.859, 5.691, 1.884], [3.707, 3.029, 6.402]], "Si": [[5.928, 0.52, 3.708], [9.34, 7.626, 1.516], [2.837, 8.076, 5.805], [5.129, 3.484, 0.279], [7.923, 5.223, 6.409], [3.646, 2.952, 8.009], [9.351, 5.513, 3.735], [9.677, 2.814, 0.032], [5.704, 0.875, 9.002], [0.657, 0.913, 1.255], [6.909, 7.237, 7.432], [9.115, 5.851, 9.331], [7.879, 0.288, 1.091], [4.873, 5.988, 5.675], [7.265, 10.032, 6.465], [4.766, 9.087, 8.044], [2.906, 9.578, 3.124], [2.342, 7.128, 1.276], [8.968, 2.554, 7.084]], "Ta": [[1.94, 3.9, 2.312], [1.279, 8.369, 9.34], [9.8, 7.5, 6.71], [4.186, 6.026, 8.946], [0.385, 0.189, 4.499], [7.255, 5.101, 1.445]]}}, "run_times": ["a learned potential's quench at 7 K/ps in LAMMPS, 4 melts to a run, 4 runs (397 to 401 atoms): 3,838 to 3,913 s each on 4 vCPUs (AMD EPYC).", "a learned potential's quench of 6 small cells in LAMMPS (81 atoms): 254 s on 4 vCPUs (AMD EPYC).", "r²SCAN relaxation, 6 runs (79 to 81 atoms): 20 to 125 s each on 16 vCPUs (AMD EPYC, Intel Xeon).", "r²SCAN single point, 6 runs (79 to 81 atoms): 9 to 13 s each on 16 vCPUs (AMD EPYC, Intel Xeon).", "HSE06 single point, 6 runs (79 to 81 atoms): 28 to 44 s each on 16 vCPUs (Intel Xeon)."]}